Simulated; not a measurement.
{"formula": "SrCa2B18", "space_group": "P4/mmm", "property": "Bader charges", "method": {"name": "r²SCAN, with Bader's analysis of the density", "program": "our DFT code", "known_error": "In our tests on over 100 crystals, our DFT code's and VASP's mean charges of an element differed by 0.01 e in the median, and by about 0.3 e at most, in perchlorates, where our DFT code's match a calculation with all the electrons."}, "notes": ["A Bader charge is not an oxidation state: in a salt it's usually smaller, and in an alloy it also counts how the atoms share the space.", "Our own script averages the atoms' charges, and gives any maximum of the density on a bond between two like atoms of a non-metal or metalloid to those atoms.", "Electrons between the atoms, as in an electride, count as an atom's unless the density has a maximum there."], "caution": "The crystal's structure or ground state is in some doubt; see the notes after the results.", "structure": {"cell": {"a": 4.155, "c": 12.463}, "sites": [["Sr", "1a", 0, 0, 0], ["Ca", "2g", 0, 0, 0.3341], ["B", "2h", 0.5, 0.5, 0.0684], ["B", "2h", 0.5, 0.5, 0.267], ["B", "2h", 0.5, 0.5, 0.4011], ["B", "4o", 0.2022, 0.5, 0.5], ["B", "8t", 0.2025, 0.5, 0.1683]], "relaxed_in": "r²SCAN", "starting_structure": "a guess, made by putting other elements into another crystal's structure, and relaxing or resizing it with learned potentials"}, "values": {"mean_charges_e": {"Sr": 1.54, "Ca": 1.58, "B": -0.26}, "mean_basin_volumes_Å3": {"Sr": 16.5, "Ca": 13.2, "B": 9.6}}, "ground_state": {"method": "r²SCAN", "program": "our DFT code", "energy_above_hull_meV_per_atom": 0, "magnetic_order": "none"}, "notes_on_the_results": {"notes": ["The remaining notes are on the crystal's structure and ground state.", "The ground state's bands, in r²SCAN, touch or overlap only slightly, and that functional can close a real gap."]}, "run_times": {"this_property": ["Our DFT code, r²SCAN single point with Bader charges (21 atoms, 392 k-points): 14 s on 16 vCPUs (AMD EPYC)."]}}